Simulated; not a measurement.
{"formula": "CaGdAl3O7", "space_group": "P2_1", "property": "refractive index and optical absorption", "method": {"name": "r²SCAN by independent particles, moved to HSE06's gap, without excitons, local fields, phonons or spin–orbit coupling", "program": "dft", "known_error": "We have no test on magnets, and in our tests on 54 other crystals with direct gaps over 1.2 eV, it missed the refractive index measured below the gap by 3% on average."}, "notes": ["In a magnet one shift for all transitions is crude, and those within an ion's own shell, which colour many such crystals, are missing. r²SCAN misplaces the f levels of Gd, so the transitions from or to them are unreliable.", "Coordinates of k are in the reciprocal axes of the conventional cell.", "The remaining notes are on the crystal's structure and ground state.", "The gap in r²SCAN is typically 20 to 30% too narrow, by our tests.", "r²SCAN can choose the wrong magnetic order, or give one to a crystal that really has none."], "caution": "The crystal's structure or ground state is in some doubt; see the notes after the results.", "values": {"refractive_index_at_long_wavelengths": 1.73, "electronic_permittivity": 2.98, "refractive_index_at_589_nm": 1.74, "refractive_index_at_589_nm_by_polarisation": {"at 4° from a": 1.74, "along b": 1.75, "nearly perpendicular to the ab plane": 1.75}, "birefringence_at_long_wavelengths": 0.012, "birefringence_at_589_nm": 0.014, "abbe_number": 55, "onset_of_direct_absorption_at_1_per_μm_eV": 6.19, "onset_above_band_gap_eV": 0.33, "onset_of_direct_absorption_at_10_per_μm_eV": 6.75, "direct_absorption_at_589_nm_per_μm": 0, "efficiency_of_an_ideal_solar_cell_0.5_μm_thick_by_direct_absorption_percent": 0.0}, "structure": {"cell": {"a": 5.071, "b": 7.703, "c": 7.719, "beta": 89.57}, "sites": [["Ca", "2a", 0.0223, 0, 0.4199], ["Gd", "2a", 0.0056, 0.6815, 0.0943], ["Al", "2a", 0.4553, 0.4851, 0.8943], ["Al", "2a", 0.4626, 0.1971, 0.607], ["Al", "2a", 0.4981, 0.3401, 0.2416], ["O", "2a", 0.1971, 0.698, 0.3761], ["O", "2a", 0.2036, 0.9814, 0.0981], ["O", "2a", 0.2806, 0.4202, 0.0839], ["O", "2a", 0.3017, 0.007, 0.679], ["O", "2a", 0.3041, 0.6869, 0.8645], ["O", "2a", 0.3102, 0.3511, 0.741], ["O", "2a", 0.3222, 0.2354, 0.4053]], "relaxed_in": "r²SCAN", "starting_structure": "a guess, made by putting other elements into another crystal's structure, and relaxing or resizing it with learned potentials"}, "ground_state": {"method": "r²SCAN", "program": "dft", "energy_above_hull_meV_per_atom": 17, "magnetic_order": "ferromagnetic", "kind_of_order_is_decided_in_this_method": false}, "notes_on_the_results": {"notes": ["Every transition is moved up by 1.15 eV, which makes the least direct gap 6.07 eV, as in HSE06. The band gap in HSE06 is 5.86 eV, and without phonons nothing is absorbed between the two.", "The transition across r²SCAN's least direct gap, at the zone-boundary point k = (0.5, 0, 0), is forbidden or nearly so: its Kane energy 2|p|²/m is under 0.01 eV. The first transition at that point whose mean Kane energy is 1 eV or more lies 1.70 eV higher.", "Some polarisation reaches 1 per μm at 6.15 eV, and at 6.24 eV all of them do, a spread of 0.09 eV. The first polarisation lies along b and the last at 9° from a, 90° apart.", "Up to 13 eV, the mean ε₂, smoothed by 0.1 eV, has a peak of 4.2 at 9.9 eV.", "The onsets share the error of HSE06's gap. In our tests on crystals other than halides to which it gave 4 to 6 eV, HSE06 missed 14 measured band gaps by 0.4 eV on average, nearly always too narrow, and 28 edges of absorption by as much, either way.", "The remaining notes are on the crystal's structure and ground state.", "The magnetic order is undecided, since the lowest states are too close to rank with confidence.", "The gap depends on the order: in r²SCAN and on the same k-points, another state, with opposed spins and no net moment, has a gap that is 0.08 eV wider."]}, "run_times": {"this_property": ["HSE06 single point with band energies (24 atoms, 16 k-points, bands at 4 k-points, spin-polarised): 2.1 min on 16 vCPUs (Intel Xeon).", "r²SCAN single point with independent-particle optics (24 atoms, 128 k-points, 188 bands, k·p interpolation between the k-points, spin-polarised): 3.3 min on 16 vCPUs (Intel Xeon).", "r²SCAN single point with independent-particle optics (24 atoms, 128 k-points, 1 k-point for the optics, 78 empty bands, spin-polarised): 2.0 min on 16 vCPUs (Intel Xeon).", "Together these used 2.0 vCPU-hours."]}}